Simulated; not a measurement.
{"material": "I4/mcm W₅Si₃(100) on Fm-3m PbS(100)", "family": "metals on semiconductors and insulators", "design": {"substrate": "PbS", "film": "W5Si3", "fit": 1}, "method": "One abrupt interface between two stoichiometric slabs in vacuum, at 0 K, with the film strained to the substrate. Indices are on the axes of each space group's standard setting. Each crystal was relaxed beforehand in r²SCAN+rVV10 in VASP. The learned potential PET-MAD ranked its faces and endings, and with D3 chose the arrangement, and but for magnetic metals and some other magnets set the film's thinning and inner displacements and each slab's far face, which DFT holds as they are. r²SCAN+rVV10 in our DFT code (PAW, 480 eV, dipole correction) relaxed up to 6 Å on each side of the interface, and the same atoms of each slab alone, for up to three pairs of endings. The values are those of the pair with the highest work of separation less the cost of its two cuts, which is the potential's less what the bare slabs gain in DFT. Band edges are those of the unstrained bulk crystals in HSE06, plus any spin–orbit shift, lined up by the atoms' potentials in each slab's middle, and followed to the interface along any field there. The spin–orbit shifts of PbS are HSE06's own, on that build. They're how far the whole zone's edges move, against the mean potential, when the coupling is turned on.", "check_against_measurements": {"summary": "The barriers were compared with published measurements on 249 pairs, whatever face was measured and with a pair's two barriers related by its measured gap, and were 0.45 eV off for electrons and 0.53 for holes (root mean square), with the largest misses on wide gaps. Their differences between two substrates under one metal beat predicting none, though for electrons only narrowly without the gaps of over 5 eV, but those between two metals on one substrate didn't: they were 0.44 eV off against 0.38, though 70% of those measured at 0.2 eV or more had the right sign. The works were compared with those of 62 pairs, mostly from liquid drops on ceramics or glass and then raised by 28% (the median by which the solid metals' calculated surface energies exceed their liquids' measured surface tensions), and were 0.76 J/m² too high on average, most of all on nitrides, SiC and diamond, and their differences were worse than predicting none (1.04 against 0.54 J/m²). The dipole is unchecked. Where two metals' barriers were calculated to differ by 0.65 eV or more, the measured difference was typically a third of that, so a ranking of metals is the calculation's, and may not hold in real contacts. The 25 electron barriers that were calculated at 0.6 eV or less, with 1.5 eV or more for holes, were 0.5 eV too low on average. About a fifth of the library was added after this comparison: most of its magnets, ordered alloys and semimetals, every crystal of over 24 atoms, and those with Pr, Nd or a noble gas. Eleven electron barriers with those metals, seven of them Cr's, were then 0.77 eV off, or 0.43 without Cr on BN, which was 2.2 eV too low. Three more were stopped unfinished.", "properties": {"electron barrier": {"bar": "missed, with an error in a change of substrate of 0.63 eV, against a bar of 0.40 and 1.31 for predicting no change", "least_change_taken_as_resolved": "0.65 eV"}, "hole barrier": {"bar": "missed, with an error in a change of substrate of 0.80 eV, against a bar of 0.40 and 1.71 for predicting no change", "least_change_taken_as_resolved": "0.8 eV"}}, "failed": {"a barrier's change between two metals on one substrate": "an error of 0.44 eV, against a bar of 0.40 and 0.38 for predicting no change", "work of separation": "an error in a change of 1.04 J/m², against a bar of 0.45 and 0.54 for predicting no change"}}, "known_limit": "Against measurements of liquid metals on crystals with a gap, this method's works of separation did worse than predicting no change. They are those of ideal, clean faces, and can be many times the measured ones, above all on diamond, SiC and nitrides. Our DFT code often warns that a k-mesh, which is shifted off Γ, lacks the crystal's symmetry. For 107 bulk crystals with that warning, the HSE06 gaps were within 0.1 eV of VASP's. Its effect on the slabs is untested.", "warnings": ["Nothing tests how far the two crystals would react in time, or whether this interface could be grown. Other faces, endings or oxygen contents can give very different values."], "caution": "Some of these results are doubtful; see the notes after them.", "substrate": {"formula": "PbS", "space_group": "Fm-3m", "lattice_lengths_A": [5.944, 5.944, 5.944], "face": "(100)", "cells_in_the_ending": 1, "outer_planes_before_relaxing": "PbS, PbS at 3.0 Å", "on_the_relaxed_bare_face": "each element's outermost atom lies at a depth of 0.0 Å for Pb and 0.0 Å for S", "hse06_gap_eV": 0.3, "r2scan_rvv10_gap_without_spin_orbit_coupling_eV": 0.59, "spin_orbit_coupling_included": true, "bare_ionisation_energy_eV": 4.4, "bare_electron_affinity_eV": 4.1}, "film": {"formula": "W5Si3", "space_group": "I4/mcm", "lattice_lengths_A": [9.595, 9.595, 4.925], "face": "(100)", "cells_in_the_ending": 1, "outer_planes_before_relaxing": "W₂, Si₂ at 1.0 Å, W₂ at 1.9 Å, W₂Si₂ at 2.7 Å", "on_the_relaxed_bare_face": "each element's outermost atom lies at a depth of 0.0 Å for W and 0.5 Å for Si", "note": "The lattice lengths are the unstrained crystal's, and the bare levels the strained film's.", "bare_work_function_eV": 4.5}, "fit": "2 cells of W₅Si₃(100) on 5 of PbS(100), with [001] along [01-3], in 88.3 Å² and 176 atoms; the film is strained by −2.1% and −4.6% in the plane and +2.7% along its normal", "values": {"electron_barrier_eV": null, "hole_barrier_eV": null, "work_of_separation_J_per_m2": 1.68, "shortest_distance_across_A": 2.37, "interface_dipole_eV": null}, "standard_errors": {"electron_barrier_eV": null, "hole_barrier_eV": null, "interface_dipole_eV": null}, "definitions": {"electron_barrier_eV": "The substrate's conduction edge less the Fermi level.", "hole_barrier_eV": "The Fermi level less the substrate's valence edge.", "work_of_separation_J_per_m2": "The energy to part the interface into two relaxed slabs, with the film still strained.", "shortest_distance_across_A": "The shortest distance between an atom of the substrate and one of the film.", "interface_dipole_eV": "How far joining raises the film's levels against the substrate's, from where a common vacuum level puts them.", "standard_errors": "Rough allowances for tied endings, a field in a slab, charge in r²SCAN's bands or a semimetal's gap on the k-mesh. They aren't statistical, and leave out the method's own error."}, "search": ["the learned potential PET-MAD, with D3's dispersion, relaxed 32 placings, and has a work of separation of 1.69 J/m² for this one", "PbS ends, before relaxing and in one cell of its face, in PbS, PbS at 3.0 Å", "W₅Si₃ ends, before relaxing and in one cell of its face, in W₂, Si₂ at 1.0 Å, W₂ at 1.9 Å, W₂Si₂ at 2.7 Å"], "other_endings": [], "bonding": "shortest distance across 2.37 Å (W–S, the film's atom first); contacts within 1.17 times their covalent radii and 0.7 Å of both atoms' shortest: W–S 6.8 per nm² at 2.37–2.57 Å, W–Pb 3.4 per nm² at 2.94–3.20 Å", "structure": {"cell_A": [[4.203, 8.407, 0.0], [-8.407, 4.203, 0.0], [0.0, 0.0, 51.2]], "symbols": "Pb S Pb S Pb S Pb S Pb S Pb S Pb S Pb S Pb S Pb S Pb S Pb S Pb S Pb S Pb S Pb S Pb S Pb S Pb S Pb S Pb S Pb S Pb S Pb S Pb S Pb S Pb S Pb S Pb S Pb S Pb S Pb S Pb S Pb S Pb S Pb S Pb S Pb S Pb S Pb S W W Si Si W W W W Si Si W W Si Si W W W W Si Si W W W W Si Si W W Si Si W W W W Si Si W W W W Si Si W W Si Si W W W W Si Si W W W W Si Si W W Si Si W W W W Si Si W W W W Si Si W W Si Si W W W W Si Si W W W W Si Si W W Si Si W W", "substrate_atoms": 80, "positions_from_the_learned_potential_A": [[-2.1, 6.31, 6.7], [-4.2, 4.21, 6.75], [-4.2, 4.2, 9.52], [-2.1, 6.3, 9.48], [-2.1, 6.3, 12.63], [-4.2, 4.2, 12.63], [-4.2, 4.2, 15.6], [-2.1, 6.3, 15.6], [-2.1, 6.3, 18.57], [-4.2, 4.2, 18.57], [-4.2, 4.2, 21.55], [-2.1, 6.3, 21.55], [-2.24, 6.31, 24.37], [-4.15, 4.22, 24.43], [-4.72, 4.14, 29.18], [-2.04, 6.36, 29.1], [-2.1, 10.51, 6.7], [-4.2, 8.41, 6.75], [-4.2, 8.4, 9.52], [-2.1, 10.51, 9.48], [-2.1, 10.51, 12.63], [-4.2, 8.41, 12.63], [-4.2, 8.41, 15.6], [-2.1, 10.51, 15.6], [-2.1, 10.51, 18.57], [-4.2, 8.41, 18.57], [-4.2, 8.41, 21.55], [-2.1, 10.51, 21.55], [-2.12, 10.55, 24.56], [-4.16, 8.41, 24.47], [-3.87, 9.05, 28.66], [-2.0, 10.79, 27.59], [-6.3, 6.31, 6.7], [-8.4, 4.21, 6.75], [-4.2, 12.61, 9.52], [-6.3, 6.3, 9.48], [-6.3, 6.3, 12.63], [0.0, 0.0, 12.63], [0.0, 0.0, 15.6], [-6.3, 6.3, 15.6], [-6.3, 6.3, 18.57], [0.0, 0.0, 18.57], [0.0, 0.0, 21.55], [-6.3, 6.3, 21.55], [-6.29, 6.32, 24.48], [-8.37, 4.22, 24.38], [4.04, 8.26, 27.35], [-7.12, 6.43, 27.53], [2.11, 6.31, 6.7], [0.01, 4.21, 6.75], [0.0, 4.2, 9.52], [2.11, 6.3, 9.48], [2.1, 6.3, 12.63], [0.0, 4.2, 12.63], [0.0, 4.2, 15.6], [2.1, 6.3, 15.6], [2.1, 6.3, 18.57], [0.0, 4.2, 18.57], [0.0, 4.2, 21.55], [2.1, 6.3, 21.55], [2.09, 6.22, 24.45], [0.1, 4.22, 24.34], [-0.93, 4.1, 27.18], [1.4, 6.01, 27.69], [-2.1, 2.1, 6.7], [0.01, 8.41, 6.75], [0.0, 8.4, 9.52], [-2.1, 2.1, 9.48], [-2.1, 2.1, 12.63], [0.0, 8.41, 12.63], [0.0, 8.41, 15.6], [-2.1, 2.1, 15.6], [-2.1, 2.1, 18.57], [0.0, 8.41, 18.57], [0.0, 8.41, 21.55], [-2.1, 2.1, 21.55], [-2.2, 2.07, 24.39], [0.03, 8.4, 24.49], [-0.33, 8.33, 27.48], [-2.51, 1.75, 27.5], [1.23, 7.39, 44.5], [-0.8, 0.52, 44.5], [-2.99, 1.61, 43.83], [-5.0, 10.49, 43.82], [-7.52, 3.87, 42.78], [-0.47, 8.23, 42.78], [-0.84, 1.84, 42.05], [2.31, 8.15, 42.05], [-5.05, 3.94, 42.44], [-1.9, 10.25, 42.44], [-3.72, 1.97, 41.37], [-4.27, 10.13, 41.37], [-8.34, 4.28, 40.42], [0.34, 7.82, 40.42], [-6.16, 3.19, 40.0], [-1.84, 8.91, 40.0], [2.42, 6.78, 39.39], [-2.01, 1.11, 39.39], [-3.85, 9.91, 38.87], [-4.15, 2.18, 38.87], [-0.11, 8.04, 37.98], [-7.89, 4.06, 37.98], [-1.9, 10.25, 37.21], [-5.05, 3.94, 37.22], [2.3, 8.15, 37.21], [-0.85, 1.84, 37.21], [-4.74, 10.36, 36.45], [-3.26, 1.74, 36.44], [-1.01, 8.48, 35.56], [-7.0, 3.6, 35.57], [1.14, 7.42, 35.04], [-0.74, 0.48, 35.04], [-4.99, 2.58, 34.45], [-3.02, 9.5, 34.43], [-2.82, 1.51, 33.99], [-5.19, 10.56, 33.98], [-7.45, 3.81, 33.07], [-0.58, 8.27, 33.06], [-0.82, 1.83, 32.41], [2.31, 8.15, 32.42], [-5.06, 3.95, 32.18], [-1.9, 10.25, 32.01], [-3.63, 2.0, 31.61], [-6.45, 5.93, 31.61], [-8.28, 4.24, 30.63], [-1.74, 3.58, 30.68], [0.42, 2.56, 29.69], [-1.99, 1.14, 29.74], [-0.87, 3.18, 44.5], [1.3, 4.72, 44.5], [-0.89, 5.81, 43.83], [-7.1, 6.29, 43.82], [-5.42, 8.07, 42.78], [-2.58, 4.02, 42.78], [1.26, 6.05, 42.05], [0.2, 3.95, 42.05], [-2.95, 8.15, 42.44], [-4.0, 6.05, 42.44], [-1.62, 6.17, 41.37], [-6.37, 5.92, 41.37], [-6.24, 8.48, 40.42], [-1.76, 3.62, 40.42], [-4.06, 7.39, 40.0], [-3.94, 4.71, 40.0], [0.32, 2.58, 39.39], [0.09, 5.32, 39.39], [-5.95, 5.71, 38.87], [-2.05, 6.38, 38.87], [-2.21, 3.84, 37.98], [-5.79, 8.26, 37.98], [-4.0, 6.04, 37.21], [-2.95, 8.14, 37.22], [0.2, 3.95, 37.21], [1.25, 6.05, 37.21], [-6.84, 6.16, 36.45], [-1.16, 5.94, 36.44], [-3.1, 4.28, 35.57], [-4.89, 7.81, 35.57], [-0.96, 3.21, 35.04], [1.37, 4.69, 35.04], [-2.88, 6.81, 34.44], [-5.12, 5.3, 34.47], [-0.71, 5.74, 33.99], [-7.27, 6.38, 34.0], [-5.34, 8.04, 33.09], [-2.64, 4.09, 33.08], [1.23, 6.06, 32.37], [0.21, 3.95, 32.42], [-2.96, 8.16, 32.06], [-4.01, 6.06, 32.1], [-1.59, 6.14, 31.53], [-4.35, 10.15, 31.58], [-6.16, 8.42, 30.71], [0.29, 7.96, 30.68], [2.35, 6.83, 29.8], [0.13, 5.26, 29.75]], "relaxed_positions_A": [[-2.1, 6.31, 6.7], [-4.2, 4.21, 6.75], [-4.2, 4.2, 9.52], [-2.1, 6.3, 9.48], [-2.1, 6.3, 12.63], [-4.2, 4.2, 12.63], [-4.2, 4.2, 15.6], [-2.1, 6.3, 15.6], [-2.1, 6.3, 18.57], [-4.2, 4.2, 18.57], [-4.2, 4.2, 21.55], [-2.1, 6.3, 21.55], [-2.24, 6.34, 24.41], [-4.17, 4.2, 24.42], [-5.13, 4.81, 28.97], [-2.03, 6.54, 29.12], [-2.1, 10.51, 6.7], [-4.2, 8.41, 6.75], [-4.2, 8.4, 9.52], [-2.1, 10.51, 9.48], [-2.1, 10.51, 12.63], [-4.2, 8.41, 12.63], [-4.2, 8.41, 15.6], [-2.1, 10.51, 15.6], [-2.1, 10.51, 18.57], [-4.2, 8.41, 18.57], [-4.2, 8.41, 21.55], [-2.1, 10.51, 21.55], [-2.11, 10.57, 24.55], [-4.18, 8.42, 24.47], [-3.91, 8.93, 28.58], [-2.07, 10.8, 27.67], [-6.3, 6.31, 6.7], [-8.4, 4.21, 6.75], [-4.2, 12.61, 9.52], [-6.3, 6.3, 9.48], [-6.3, 6.3, 12.63], [0.0, 0.0, 12.63], [0.0, 0.0, 15.6], [-6.3, 6.3, 15.6], [-6.3, 6.3, 18.57], [0.0, 0.0, 18.57], [0.0, 0.0, 21.55], [-6.3, 6.3, 21.55], [-6.31, 6.33, 24.48], [-8.36, 4.23, 24.34], [3.9, 8.19, 27.25], [-7.07, 6.21, 27.54], [2.11, 6.31, 6.7], [0.01, 4.21, 6.75], [0.0, 4.2, 9.52], [2.11, 6.3, 9.48], [2.1, 6.3, 12.63], [0.0, 4.2, 12.63], [0.0, 4.2, 15.6], [2.1, 6.3, 15.6], [2.1, 6.3, 18.57], [0.0, 4.2, 18.57], [0.0, 4.2, 21.55], [2.1, 6.3, 21.55], [2.04, 6.23, 24.44], [0.06, 4.19, 24.44], [-1.3, 4.49, 27.19], [1.49, 5.98, 27.73], [-2.1, 2.1, 6.7], [0.01, 8.41, 6.75], [0.0, 8.4, 9.52], [-2.1, 2.1, 9.48], [-2.1, 2.1, 12.63], [0.0, 8.41, 12.63], [0.0, 8.41, 15.6], [-2.1, 2.1, 15.6], [-2.1, 2.1, 18.57], [0.0, 8.41, 18.57], [0.0, 8.41, 21.55], [-2.1, 2.1, 21.55], [-2.19, 2.09, 24.37], [0.02, 8.4, 24.46], [-0.27, 8.6, 27.54], [-2.33, 1.89, 27.48], [1.23, 7.37, 44.51], [-0.8, 0.5, 44.5], [-2.99, 1.59, 43.84], [-5.0, 10.47, 43.83], [-7.52, 3.85, 42.79], [-0.47, 8.21, 42.79], [-0.84, 1.82, 42.06], [2.31, 8.13, 42.06], [-5.05, 3.92, 42.44], [-1.9, 10.23, 42.45], [-3.72, 1.95, 41.38], [-4.27, 10.11, 41.37], [-8.34, 4.26, 40.42], [0.34, 7.8, 40.43], [-6.16, 3.17, 40.01], [-1.84, 8.89, 40.01], [2.42, 6.76, 39.4], [-2.01, 1.09, 39.4], [-3.85, 9.89, 38.87], [-4.15, 2.16, 38.87], [-0.1, 8.02, 37.99], [-7.89, 4.04, 37.99], [-1.9, 10.23, 37.22], [-5.05, 3.92, 37.22], [2.31, 8.13, 37.22], [-0.85, 1.82, 37.22], [-4.74, 10.34, 36.45], [-3.26, 1.72, 36.45], [-1.02, 8.48, 35.57], [-6.98, 3.57, 35.58], [1.13, 7.4, 35.01], [-0.7, 0.44, 35.03], [-4.96, 2.57, 34.46], [-3.04, 9.49, 34.44], [-2.78, 1.48, 34.0], [-5.21, 10.55, 33.95], [-7.45, 3.8, 33.07], [-0.57, 8.24, 33.04], [-0.82, 1.82, 32.35], [2.31, 8.13, 32.37], [-5.06, 3.92, 32.12], [-1.9, 10.24, 32.04], [-3.61, 1.94, 31.66], [-6.45, 5.91, 31.52], [-8.28, 4.23, 30.63], [-1.82, 3.57, 30.65], [0.39, 2.56, 29.65], [-2.01, 1.12, 29.76], [-0.87, 3.16, 44.51], [1.3, 4.7, 44.5], [-0.89, 5.79, 43.84], [-7.1, 6.27, 43.83], [-5.42, 8.05, 42.79], [-2.57, 4.0, 42.79], [1.26, 6.03, 42.06], [0.21, 3.93, 42.06], [-2.95, 8.13, 42.44], [-4.0, 6.03, 42.45], [-1.62, 6.15, 41.38], [-6.37, 5.9, 41.37], [-6.23, 8.46, 40.42], [-1.76, 3.59, 40.43], [-4.05, 7.37, 40.01], [-3.94, 4.69, 40.01], [0.32, 2.56, 39.4], [0.09, 5.3, 39.4], [-5.95, 5.69, 38.87], [-2.05, 6.36, 38.87], [-2.21, 3.82, 37.99], [-5.79, 8.24, 37.99], [-4.0, 6.02, 37.22], [-2.95, 8.12, 37.22], [0.2, 3.92, 37.22], [1.25, 6.03, 37.22], [-6.84, 6.14, 36.45], [-1.15, 5.92, 36.45], [-3.12, 4.27, 35.57], [-4.88, 7.78, 35.56], [-0.98, 3.19, 35.02], [1.38, 4.66, 35.01], [-2.84, 6.77, 34.45], [-5.14, 5.28, 34.46], [-0.69, 5.69, 33.96], [-7.29, 6.37, 33.96], [-5.36, 8.02, 33.04], [-2.65, 4.06, 33.06], [1.23, 6.04, 32.29], [0.2, 3.94, 32.33], [-2.96, 8.13, 32.09], [-4.01, 6.04, 32.11], [-1.58, 6.13, 31.51], [-4.35, 10.14, 31.5], [-6.17, 8.39, 30.64], [0.27, 7.95, 30.65], [2.37, 6.84, 29.79], [0.09, 5.21, 29.68]], "largest_force_eV_per_A": 0.054}, "notes_on_the_results": {"warnings": ["Spin–orbit coupling may close or invert PbS's gap, so its edges may be out by a few tenths of an eV.", "The joined cell has rearranged, moving an atom of Pb in PbS by 1.8 Å, and another search could end elsewhere.", "The comparison with measurements had no search of the whole zone, and took every spin–orbit shift from r²SCAN, so it doesn't test how the edges of PbS are found here."], "why_null": "Values of electron_barrier_eV, hole_barrier_eV and interface_dipole_eV that aren't known to be sound are left out."}, "run_times": ["structure search with the learned potential PET-MAD and D3 (176 atoms): 365 s on 16 vCPUs (AMD EPYC).", "r²SCAN+rVV10 potentials and edges of a bulk crystal in our DFT code (2 atoms): 5 s on 16 vCPUs (AMD EPYC).", "HSE06 band edges of a bulk crystal in our DFT code (2 atoms): 8 s on 16 vCPUs (AMD EPYC).", "r²SCAN+rVV10 relaxation of a slab in our DFT code, 3 runs (80 to 176 atoms): 26 to 1,635 s each on 16 vCPUs (AMD EPYC, Intel Xeon).", "r²SCAN+rVV10 single point of a slab in our DFT code (176 atoms): 292 s on 60 vCPUs (Intel Xeon).", "r²SCAN+rVV10 single point of a slab in our DFT code, 2 runs (80 to 96 atoms): 62 to 64 s each on 16 vCPUs (AMD EPYC).", "HSE06 band edges of PbS, at listed points and over the zone, in our DFT code (2 atoms): 9 s on 16 vCPUs (AMD EPYC).", "HSE06 band edges of PbS over the zone, without and with spin–orbit coupling, each started from r²SCAN, in our DFT code (2 atoms): 54 s on 16 vCPUs (Intel Xeon)."]}